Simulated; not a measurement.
{"material": "Pm-3m BaMoO₃(111) on Cm AlGa₃N₄(010) [wurtzite (11-20)]", "family": "metals on semiconductors and insulators", "design": {"substrate": "AlGa3N4", "film": "BaMoO3", "fit": 1}, "method": "One abrupt interface between two stoichiometric slabs in vacuum, at 0 K, with the film strained to the substrate. Indices are on the axes of each space group's standard setting. Each crystal was relaxed beforehand in r²SCAN+rVV10 in VASP. The learned potential PET-MAD ranked its faces and endings, and with D3 chose the arrangement, and but for magnetic metals and some other magnets set the film's thinning and inner displacements and each slab's far face, which DFT holds as they are. r²SCAN+rVV10 in our DFT code (PAW, 480 eV, dipole correction) relaxed up to 6 Å on each side of the interface, and the same atoms of each slab alone, for up to three pairs of endings. The values are those of the pair with the highest work of separation less the cost of its two cuts, which is the potential's less what the bare slabs gain in DFT. Band edges are those of the unstrained bulk crystals in HSE06, plus any spin–orbit shift from r²SCAN in VASP, lined up by the atoms' potentials in each slab's middle, and followed to the interface along any field there.", "check_against_measurements": {"summary": "The barriers were compared with published measurements on 249 pairs, whatever face was measured and with a pair's two barriers related by its measured gap, and were 0.45 eV off for electrons and 0.53 for holes (root mean square), with the largest misses on wide gaps. Their differences between two substrates under one metal beat predicting none, though for electrons only narrowly without the gaps of over 5 eV, but those between two metals on one substrate didn't: they were 0.44 eV off against 0.38, though 70% of those measured at 0.2 eV or more had the right sign. The works were compared with those of 62 pairs, mostly from liquid drops on ceramics or glass and then raised by 28% (the median by which the solid metals' calculated surface energies exceed their liquids' measured surface tensions), and were 0.76 J/m² too high on average, most of all on nitrides, SiC and diamond, and their differences were worse than predicting none (1.04 against 0.54 J/m²). The dipole is unchecked. Where two metals' barriers were calculated to differ by 0.65 eV or more, the measured difference was typically a third of that, so a ranking of metals is the calculation's, and may not hold in real contacts. The 25 electron barriers that were calculated at 0.6 eV or less, with 1.5 eV or more for holes, were 0.5 eV too low on average. About a fifth of the library was added after this comparison: most of its magnets, ordered alloys and semimetals, every crystal of over 24 atoms, and those with Pr, Nd or a noble gas. Eleven electron barriers with those metals, seven of them Cr's, were then 0.77 eV off, or 0.43 without Cr on BN, which was 2.2 eV too low. Three more were stopped unfinished.", "properties": {"electron barrier": {"bar": "missed, with an error in a change of substrate of 0.63 eV, against a bar of 0.40 and 1.31 for predicting no change", "least_change_taken_as_resolved": "0.65 eV"}, "hole barrier": {"bar": "missed, with an error in a change of substrate of 0.80 eV, against a bar of 0.40 and 1.71 for predicting no change", "least_change_taken_as_resolved": "0.8 eV"}}, "failed": {"a barrier's change between two metals on one substrate": "an error of 0.44 eV, against a bar of 0.40 and 0.38 for predicting no change", "work of separation": "an error in a change of 1.04 J/m², against a bar of 0.45 and 0.54 for predicting no change"}}, "known_limit": "Against measurements of liquid metals on crystals with a gap, this method's works of separation did worse than predicting no change. They are those of ideal, clean faces, and can be many times the measured ones, above all on diamond, SiC and nitrides. Our DFT code often warns that a k-mesh, which is shifted off Γ, lacks the crystal's symmetry. For 107 bulk crystals with that warning, the HSE06 gaps were within 0.1 eV of VASP's. Its effect on the slabs is untested.", "warnings": ["AlGa₃N₄ is a small ordered cell, which stands for a crystal whose mixed atoms are usually disordered. Its gap and band edges may differ from a random one's by a few tenths of an eV.", "Nothing tests how far the two crystals would react in time, or whether this interface could be grown. Other faces, endings or oxygen contents can give very different values."], "substrate": {"formula": "AlGa3N4", "space_group": "Cm", "lattice_lengths_A": [11.642, 3.161, 5.475], "face": "(010)", "cells_in_the_ending": 1, "outer_planes_before_relaxing": "AlGa₃N₄, AlGa₃N₄ at 1.6 Å", "on_the_relaxed_bare_face": "each element's outermost atom lies at a depth of 0.0 Å for N, 0.2 Å for Ga and 0.3 Å for Al", "hse06_gap_eV": 3.73, "r2scan_rvv10_gap_without_spin_orbit_coupling_eV": 2.87, "spin_orbit_coupling_included": true, "bare_ionisation_energy_eV": 6.68, "bare_electron_affinity_eV": 2.95}, "film": {"formula": "BaMoO3", "space_group": "Pm-3m", "lattice_lengths_A": [4.03, 4.03, 4.03], "face": "(111)", "cells_in_the_ending": 1, "outer_planes_before_relaxing": "Mo, BaO₃ at 1.2 Å, Mo at 2.3 Å", "on_the_relaxed_bare_face": "each element's outermost atom lies at a depth of 0.0 Å for Mo, 0.5 Å for O and 0.9 Å for Ba", "note": "The lattice lengths are the unstrained crystal's, and the bare levels the strained film's.", "bare_work_function_eV": 4.0}, "fit": "2 cells of BaMoO₃(111) on 1 of AlGa₃N₄(010), with [10-1] along [001], in 56.3 Å² and 146 atoms; the film is strained by +4.1% and −3.9% in the plane and +0.2% along its normal", "values": {"electron_barrier_eV": 1.21, "hole_barrier_eV": 2.52, "work_of_separation_J_per_m2": 2.19, "shortest_distance_across_A": 1.86, "interface_dipole_eV": -0.16}, "standard_errors": {}, "definitions": {"electron_barrier_eV": "The substrate's conduction edge less the Fermi level.", "hole_barrier_eV": "The Fermi level less the substrate's valence edge.", "work_of_separation_J_per_m2": "The energy to part the interface into two relaxed slabs, with the film still strained.", "shortest_distance_across_A": "The shortest distance between an atom of the substrate and one of the film.", "interface_dipole_eV": "How far joining raises the film's levels against the substrate's, from where a common vacuum level puts them."}, "search": ["the learned potential PET-MAD, with D3's dispersion, relaxed 32 placings of 2 pairs of endings, and has a work of separation of 2.23 J/m² for this one", "AlGa₃N₄ ends, before relaxing and in one cell of its face, in AlGa₃N₄, AlGa₃N₄ at 1.6 Å", "BaMoO₃ ends, before relaxing and in one cell of its face, in Mo, BaO₃ at 1.2 Å, Mo at 2.3 Å", "AlGa₃N₄'s indices are on its ordered cell's axes, and its (010) is the (11-20) face of its parent wurtzite"], "other_endings": ["in the same DFT with BaMoO₃ ending in BaO₃, Mo at 1.2 Å, BaO₃ at 2.3 Å, which ranks 1.41 J/m² behind: electron barrier 1.92 eV, hole barrier 1.82 eV, dipole −2.74 eV and work of separation 0.78 J/m², with a bare work function of 2.13 eV for BaMoO₃ and O–Al nearest across (its joined cell's furthest atom, of Ga, moved 0.56 Å)"], "bonding": "shortest distance across 1.86 Å (Mo–N, the film's atom first); contacts within 1.17 times their covalent radii and 0.7 Å of both atoms' shortest: Mo–N 3.6 per nm² at 1.86–2.19 Å, Mo–Ga 5.3 per nm² at 2.48–2.57 Å, Mo–Al 1.8 per nm² at 2.87 Å, Ba–N 3.6 per nm² at 2.92–3.09 Å, Ba–Ga 1.8 per nm² at 3.09 Å", "structure": {"cell_A": [[5.475, 0.0, 0.0], [0.001, 10.274, 0.0], [0.0, 0.0, 43.2]], "symbols": "Ga Ga Ga Al N N N N Ga Ga Ga Al N N N N Ga Ga Ga Al N N N N Ga Ga Ga Al N N N N Ga Ga Ga Al N N N N Ga Ga Ga Al N N N N Ga Ga Ga Al N N N N Ga Ga Ga Al N N N N Ga Ga Ga Al N N N N Ga Ga Ga Al N N N N Ga Ga Ga Al N N N N Ga Ga Ga Al N N N N Ba O O O Mo Ba O O O Mo Ba O O O Mo Ba O O O Mo Ba O O O Mo Ba O O O Mo Ba O O O Mo Ba O O O Mo Ba O O O Mo Ba O O O Mo", "substrate_atoms": 96, "positions_from_the_learned_potential_A": [[2.54, 5.03, 7.11], [1.08, 2.45, 7.12], [2.56, 10.17, 7.11], [1.09, 7.61, 7.14], [2.76, 3.22, 6.97], [0.88, 0.65, 6.86], [2.71, 8.36, 6.91], [0.9, 5.85, 6.9], [5.45, 0.0, 8.43], [3.67, 7.72, 8.44], [5.46, 5.15, 8.43], [3.66, 2.59, 8.46], [0.04, 8.32, 8.49], [3.65, 5.78, 8.47], [5.44, 3.2, 8.48], [3.65, 0.69, 8.47], [2.73, 5.14, 10.08], [0.92, 2.58, 10.08], [2.74, 0.01, 10.08], [0.92, 7.72, 10.08], [2.78, 3.17, 10.06], [0.9, 0.63, 10.05], [2.71, 8.34, 10.06], [0.91, 5.81, 10.05], [5.48, 10.27, 11.64], [3.65, 7.72, 11.64], [0.01, 5.16, 11.64], [3.65, 2.59, 11.64], [0.04, 8.31, 11.64], [3.65, 5.77, 11.64], [5.44, 3.21, 11.64], [3.66, 0.69, 11.64], [2.74, 5.14, 13.22], [0.91, 2.58, 13.22], [2.75, 0.02, 13.22], [0.92, 7.72, 13.22], [2.78, 3.17, 13.22], [0.91, 0.64, 13.22], [2.7, 8.34, 13.22], [0.92, 5.83, 13.22], [5.48, 10.27, 14.8], [3.65, 7.72, 14.8], [0.01, 5.16, 14.8], [3.65, 2.59, 14.8], [0.04, 8.31, 14.8], [3.65, 5.77, 14.8], [5.44, 3.21, 14.8], [3.66, 0.69, 14.8], [2.74, 5.14, 16.38], [0.91, 2.58, 16.38], [2.75, 0.02, 16.38], [0.92, 7.72, 16.38], [2.78, 3.17, 16.38], [0.91, 0.64, 16.38], [2.7, 8.34, 16.38], [0.92, 5.83, 16.38], [5.48, 10.27, 17.96], [3.65, 7.72, 17.96], [0.01, 5.16, 17.96], [3.65, 2.59, 17.96], [0.04, 8.31, 17.96], [3.65, 5.77, 17.96], [5.44, 3.21, 17.96], [3.66, 0.69, 17.96], [2.74, 5.13, 19.53], [0.93, 2.59, 19.53], [2.75, 0.02, 19.54], [0.91, 7.72, 19.53], [2.79, 3.18, 19.55], [0.92, 0.65, 19.53], [2.69, 8.35, 19.54], [0.93, 5.83, 19.53], [0.0, 0.0, 21.08], [3.63, 7.72, 21.1], [5.47, 5.16, 21.08], [3.68, 2.57, 21.11], [0.01, 8.32, 21.1], [3.64, 5.77, 21.12], [5.46, 3.21, 21.13], [3.66, 0.67, 21.14], [2.74, 5.12, 22.71], [0.97, 2.62, 22.69], [2.78, 0.01, 22.76], [0.87, 7.74, 22.68], [2.84, 3.16, 22.71], [0.97, 0.69, 22.63], [2.65, 8.33, 22.71], [0.92, 5.85, 22.65], [0.02, 0.23, 24.14], [3.53, 7.55, 24.21], [0.02, 5.18, 24.19], [3.7, 2.57, 24.32], [5.39, 8.4, 24.18], [3.61, 5.65, 24.34], [0.09, 3.17, 24.37], [3.62, 0.67, 24.36], [1.79, 3.98, 36.34], [3.15, 6.53, 36.18], [4.53, 3.77, 36.23], [0.44, 6.52, 36.18], [4.53, 2.19, 35.33], [4.53, 5.58, 34.08], [3.16, 3.02, 33.98], [1.79, 5.53, 34.0], [0.43, 3.02, 33.98], [1.79, 3.86, 32.82], [4.53, 2.15, 31.69], [0.43, 4.72, 31.68], [1.79, 2.14, 31.69], [3.16, 4.72, 31.69], [4.53, 5.58, 30.54], [1.8, 3.85, 29.33], [3.16, 6.42, 29.38], [4.53, 3.86, 29.35], [0.43, 6.43, 29.35], [4.54, 2.11, 28.13], [4.43, 5.56, 27.09], [3.19, 2.99, 27.0], [1.79, 5.53, 27.09], [0.44, 2.91, 27.05], [1.53, 3.88, 25.81], [4.53, 9.12, 36.34], [0.41, 1.39, 36.18], [1.79, 8.9, 36.23], [3.18, 1.39, 36.18], [1.79, 7.33, 35.33], [1.79, 0.44, 34.08], [0.42, 8.16, 33.98], [4.53, 0.39, 34.0], [3.16, 8.16, 33.98], [4.53, 9.0, 32.82], [1.79, 7.28, 31.69], [3.16, 9.86, 31.68], [4.53, 7.28, 31.69], [0.42, 9.86, 31.69], [1.79, 0.44, 30.52], [4.53, 8.98, 29.38], [0.42, 1.3, 29.37], [1.77, 9.0, 29.36], [3.15, 1.31, 29.35], [1.8, 7.25, 28.12], [1.89, 0.45, 26.97], [0.42, 8.05, 27.01], [4.56, 0.37, 27.19], [3.17, 8.18, 27.16], [4.69, 9.01, 25.89]], "relaxed_positions_A": [[2.54, 5.03, 7.11], [1.08, 2.45, 7.12], [2.56, 10.17, 7.11], [1.09, 7.61, 7.14], [2.76, 3.22, 6.97], [0.88, 0.65, 6.86], [2.71, 8.36, 6.91], [0.9, 5.85, 6.9], [5.45, 0.0, 8.43], [3.67, 7.72, 8.44], [5.46, 5.15, 8.43], [3.66, 2.59, 8.46], [0.04, 8.32, 8.49], [3.65, 5.78, 8.47], [5.44, 3.2, 8.48], [3.65, 0.69, 8.47], [2.73, 5.14, 10.08], [0.92, 2.58, 10.08], [2.74, 0.01, 10.08], [0.92, 7.72, 10.08], [2.78, 3.17, 10.06], [0.9, 0.63, 10.05], [2.71, 8.34, 10.06], [0.91, 5.81, 10.05], [5.48, 10.27, 11.64], [3.65, 7.72, 11.64], [0.01, 5.16, 11.64], [3.65, 2.59, 11.64], [0.04, 8.31, 11.64], [3.65, 5.77, 11.64], [5.44, 3.21, 11.64], [3.66, 0.69, 11.64], [2.74, 5.14, 13.22], [0.91, 2.58, 13.22], [2.75, 0.02, 13.22], [0.92, 7.72, 13.22], [2.78, 3.17, 13.22], [0.91, 0.64, 13.22], [2.7, 8.34, 13.22], [0.92, 5.83, 13.22], [5.48, 10.27, 14.8], [3.65, 7.72, 14.8], [0.01, 5.16, 14.8], [3.65, 2.59, 14.8], [0.04, 8.31, 14.8], [3.65, 5.77, 14.8], [5.44, 3.21, 14.8], [3.66, 0.69, 14.8], [2.74, 5.14, 16.38], [0.91, 2.58, 16.38], [2.75, 0.02, 16.38], [0.92, 7.72, 16.38], [2.78, 3.17, 16.38], [0.91, 0.64, 16.38], [2.7, 8.34, 16.38], [0.92, 5.83, 16.38], [5.48, 10.27, 17.96], [3.65, 7.72, 17.96], [0.01, 5.16, 17.96], [3.65, 2.59, 17.96], [0.04, 8.31, 17.96], [3.65, 5.77, 17.96], [5.44, 3.21, 17.96], [3.66, 0.69, 17.96], [2.74, 5.14, 19.54], [0.93, 2.58, 19.53], [2.75, 0.03, 19.55], [0.91, 7.73, 19.54], [2.79, 3.18, 19.55], [0.92, 0.64, 19.54], [2.7, 8.35, 19.54], [0.93, 5.83, 19.53], [-0.01, 0.01, 21.11], [3.64, 7.72, 21.12], [5.48, 5.17, 21.09], [3.68, 2.58, 21.12], [0.02, 8.33, 21.11], [3.65, 5.79, 21.12], [5.46, 3.22, 21.11], [3.66, 0.68, 21.14], [2.76, 5.13, 22.72], [0.98, 2.64, 22.67], [2.77, 0.03, 22.79], [0.89, 7.73, 22.68], [2.84, 3.19, 22.69], [0.95, 0.7, 22.64], [2.66, 8.34, 22.71], [0.93, 5.84, 22.65], [0.01, 0.48, 24.26], [3.48, 7.56, 24.27], [0.05, 5.18, 24.23], [3.66, 2.62, 24.35], [5.48, 8.31, 24.26], [3.63, 5.66, 24.34], [0.09, 3.09, 24.37], [3.58, 0.72, 24.37], [1.85, 3.88, 36.36], [3.21, 6.42, 36.2], [4.59, 3.66, 36.24], [0.5, 6.42, 36.2], [4.59, 2.08, 35.35], [4.59, 5.47, 34.09], [3.22, 2.92, 34.0], [1.85, 5.42, 34.01], [0.48, 2.92, 34.0], [1.85, 3.76, 32.83], [4.59, 2.04, 31.7], [0.49, 4.61, 31.7], [1.85, 2.04, 31.71], [3.22, 4.61, 31.7], [4.59, 5.47, 30.58], [1.86, 3.74, 29.34], [3.2, 6.31, 29.42], [4.6, 3.76, 29.37], [0.48, 6.33, 29.39], [4.6, 2.03, 28.16], [4.49, 5.48, 27.13], [3.23, 2.86, 27.06], [1.87, 5.42, 27.12], [0.51, 2.8, 27.06], [1.54, 3.83, 25.84], [4.59, 9.01, 36.36], [0.47, 1.29, 36.2], [1.85, 8.8, 36.24], [3.24, 1.28, 36.2], [1.85, 7.22, 35.35], [1.85, 0.34, 34.09], [0.48, 8.05, 34.0], [4.59, 0.28, 34.01], [3.22, 8.05, 34.0], [4.59, 8.89, 32.83], [1.85, 7.18, 31.7], [3.22, 9.75, 31.7], [4.59, 7.18, 31.71], [0.48, 9.75, 31.7], [1.84, 0.34, 30.55], [4.59, 8.89, 29.38], [0.49, 1.2, 29.39], [1.84, 8.9, 29.38], [3.22, 1.2, 29.38], [1.85, 7.17, 28.18], [1.99, 0.33, 26.99], [0.46, 7.97, 27.08], [4.61, 0.25, 27.21], [3.24, 8.02, 27.18], [4.83, 8.97, 25.87]], "largest_force_eV_per_A": 0.049}, "run_times": ["structure search with the learned potential PET-MAD and D3 (146 atoms): 323 s on 16 vCPUs (AMD EPYC).", "r²SCAN+rVV10 potentials and edges of a bulk crystal in our DFT code (8 atoms): 8 s on 16 vCPUs (Intel Xeon).", "HSE06 band edges of a bulk crystal in our DFT code (8 atoms): 14 s on 16 vCPUs (Intel Xeon).", "r²SCAN+rVV10 relaxation of a slab in our DFT code, 5 runs (50 to 146 atoms): 69 to 1,128 s each on 16 vCPUs (AMD EPYC, Intel Xeon).", "r²SCAN+rVV10 single point of a slab in our DFT code, 5 runs (50 to 146 atoms): 52 to 494 s each on 16 vCPUs (Intel Xeon)."]}